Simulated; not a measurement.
{"series": "Wet etching by water, helped by NH₃, with 3 further water molecules: Si–NHSiH₃, with NH₂ or CH₃ on the centre", "what_changes": "the number of CH₃ groups on the centre", "about": "These values are gathered from the members' own records, and the series may have further members that aren't given here. A pair of members is compared in the methods that have both. The methods disagree on it if two put it in opposite orders, each by more than any stated margin, and it's otherwise too close to tell if one is within that margin. Signs are counted likewise. A percentage is null where the mean size is within the margin. Agreement between methods doesn't show that they're right.", "quantities": [{"quantity": "the free-energy barrier at 25 °C, in kJ/mol, as the largest rise from the separate reactants, their complex or an intermediate", "methods_and_checks": ["Each cluster is a free molecule, whose name gives the bond that breaks after a dash, or as atoms 1 and 2 of its SMILES, and one step's rate isn't a film's etch rate. The functionals' values are def2-TZVPD single points by PySCF 2.15.1, in SMD water unless another continuum is named, on B3LYP-D4's structures, which a learned potential proposed, and with B3LYP-D4's vibrations. Any CCSD(T) is Psi4 1.11's DLPNO, with MP2's correction to the basis limit and ωB97M-V's solvation. The separate reactants are the cluster alone, and the etchant with its waters, each at 1 mol/L but for water, which is pure. Every method's barrier is along the path whose top is the lowest found by ωB97M-V, though it may start from a minimum beside that path, and every method's highest free energy is on that same path, which needn't be the lowest by the other methods. These calculations missed their check against measurements. ωB97M-V's barriers are 13 kJ/mol (17%) off on average for molecules in water, and order 49 of 53 clearly different pairs rightly, but its differences are about as far off as the measured ones are large. Against films' etch rates it's 27 kJ/mol (30%) off for Si, Ge and their compounds, and 44 (54%) too low for metals' oxides. It orders only 24 of 35 clear pairs of films rightly, and wrongly makes nitride faster than silica in dilute HF, and Ge slower than Si in H₂O₂.", "Water's own path also runs in such a bath, so a barrier above water's doesn't mean that this etchant slows the step."], "members": [{"member": "Si(NH₂)₃–NHSiH₃", "note": "Associative.", "ωB97M-V": 69.9, "PBE0-D3(BJ)": 57.1, "r²SCAN-D4": 50.4, "LC-ωPBE-D3(BJ)": 65.6, "ωB97M-V in C-PCM": 88.0}, {"member": "Si(CH₃)(NH₂)₂–NHSiH₃", "note": "Associative.", "ωB97M-V": 80.6, "PBE0-D3(BJ)": 71.1, "r²SCAN-D4": 64.3, "LC-ωPBE-D3(BJ)": 77.0, "ωB97M-V in C-PCM": 86.0}, {"member": "Si(CH₃)₂(NH₂)–NHSiH₃", "note": "Associative.", "ωB97M-V": 88.0, "PBE0-D3(BJ)": 84.6, "r²SCAN-D4": 79.7, "LC-ωPBE-D3(BJ)": 83.9, "ωB97M-V in C-PCM": 102.4}, {"member": "Si(CH₃)₃–NHSiH₃", "note": "Associative.", "ωB97M-V": 116.9, "PBE0-D3(BJ)": 114.7, "r²SCAN-D4": 107.8, "LC-ωPBE-D3(BJ)": 115.8, "ωB97M-V in C-PCM": 127.2}], "agreement": {"margin": 4.0, "all methods": {"on_each_member's_sign": {"agree": 4, "disagree": 0}, "on_each_pair's_order": {"agree": 5, "disagree": 0, "too_close_to_tell": 1}}, "PBE0-D3(BJ) against ωB97M-V": {"on_each_member's_sign": {"agree": 4, "disagree": 0}, "on_each_pair's_order": {"agree": 6, "disagree": 0}, "mean_difference": -6.98, "mean_absolute_difference_as_percent_of_the_mean_size": 7.9, "mean_absolute_difference_in_changes_between_members_as_percent_of_their_mean_size": 25.5}, "r²SCAN-D4 against ωB97M-V": {"on_each_member's_sign": {"agree": 4, "disagree": 0}, "on_each_pair's_order": {"agree": 6, "disagree": 0}, "mean_difference": -13.3, "mean_absolute_difference_as_percent_of_the_mean_size": 15.0, "mean_absolute_difference_in_changes_between_members_as_percent_of_their_mean_size": 27.5}, "LC-ωPBE-D3(BJ) against ωB97M-V": {"on_each_member's_sign": {"agree": 4, "disagree": 0}, "on_each_pair's_order": {"agree": 6, "disagree": 0}, "mean_difference": -3.28, "mean_absolute_difference_as_percent_of_the_mean_size": 3.7, "mean_absolute_difference_in_changes_between_members_as_percent_of_their_mean_size": 6.8}, "ωB97M-V in C-PCM against ωB97M-V": {"on_each_member's_sign": {"agree": 4, "disagree": 0}, "on_each_pair's_order": {"agree": 5, "disagree": 0, "too_close_to_tell": 1}, "mean_difference": 12.1, "mean_absolute_difference_as_percent_of_the_mean_size": 13.6, "mean_absolute_difference_in_changes_between_members_as_percent_of_their_mean_size": 28.4}}}, {"quantity": "the path's highest free energy above the separate reactants at 25 °C, in kJ/mol", "methods_and_checks": ["Each cluster is a free molecule, whose name gives the bond that breaks after a dash, or as atoms 1 and 2 of its SMILES, and one step's rate isn't a film's etch rate. The functionals' values are def2-TZVPD single points by PySCF 2.15.1, in SMD water unless another continuum is named, on B3LYP-D4's structures, which a learned potential proposed, and with B3LYP-D4's vibrations. Any CCSD(T) is Psi4 1.11's DLPNO, with MP2's correction to the basis limit and ωB97M-V's solvation. The separate reactants are the cluster alone, and the etchant with its waters, each at 1 mol/L but for water, which is pure. Every method's barrier is along the path whose top is the lowest found by ωB97M-V, though it may start from a minimum beside that path, and every method's highest free energy is on that same path, which needn't be the lowest by the other methods. These calculations missed their check against measurements. ωB97M-V's barriers are 13 kJ/mol (17%) off on average for molecules in water, and order 49 of 53 clearly different pairs rightly, but its differences are about as far off as the measured ones are large. Against films' etch rates it's 27 kJ/mol (30%) off for Si, Ge and their compounds, and 44 (54%) too low for metals' oxides. It orders only 24 of 35 clear pairs of films rightly, and wrongly makes nitride faster than silica in dilute HF, and Ge slower than Si in H₂O₂.", "Water's own path also runs in such a bath, so a barrier above water's doesn't mean that this etchant slows the step."], "members": [{"member": "Si(NH₂)₃–NHSiH₃", "ωB97M-V": 69.9, "PBE0-D3(BJ)": 57.1, "r²SCAN-D4": 50.4, "LC-ωPBE-D3(BJ)": 65.6, "ωB97M-V in C-PCM": 88.0}, {"member": "Si(CH₃)(NH₂)₂–NHSiH₃", "ωB97M-V": 80.6, "PBE0-D3(BJ)": 71.1, "r²SCAN-D4": 64.3, "LC-ωPBE-D3(BJ)": 77.0, "ωB97M-V in C-PCM": 86.0}, {"member": "Si(CH₃)₂(NH₂)–NHSiH₃", "ωB97M-V": 88.0, "PBE0-D3(BJ)": 84.6, "r²SCAN-D4": 79.7, "LC-ωPBE-D3(BJ)": 83.9, "ωB97M-V in C-PCM": 102.4}, {"member": "Si(CH₃)₃–NHSiH₃", "ωB97M-V": 116.9, "PBE0-D3(BJ)": 114.7, "r²SCAN-D4": 107.8, "LC-ωPBE-D3(BJ)": 115.8, "ωB97M-V in C-PCM": 127.2}], "agreement": {"margin": 4.0, "all methods": {"on_each_member's_sign": {"agree": 4, "disagree": 0}, "on_each_pair's_order": {"agree": 5, "disagree": 0, "too_close_to_tell": 1}}, "PBE0-D3(BJ) against ωB97M-V": {"on_each_member's_sign": {"agree": 4, "disagree": 0}, "on_each_pair's_order": {"agree": 6, "disagree": 0}, "mean_difference": -6.98, "mean_absolute_difference_as_percent_of_the_mean_size": 7.9, "mean_absolute_difference_in_changes_between_members_as_percent_of_their_mean_size": 25.5}, "r²SCAN-D4 against ωB97M-V": {"on_each_member's_sign": {"agree": 4, "disagree": 0}, "on_each_pair's_order": {"agree": 6, "disagree": 0}, "mean_difference": -13.3, "mean_absolute_difference_as_percent_of_the_mean_size": 15.0, "mean_absolute_difference_in_changes_between_members_as_percent_of_their_mean_size": 27.5}, "LC-ωPBE-D3(BJ) against ωB97M-V": {"on_each_member's_sign": {"agree": 4, "disagree": 0}, "on_each_pair's_order": {"agree": 6, "disagree": 0}, "mean_difference": -3.28, "mean_absolute_difference_as_percent_of_the_mean_size": 3.7, "mean_absolute_difference_in_changes_between_members_as_percent_of_their_mean_size": 6.8}, "ωB97M-V in C-PCM against ωB97M-V": {"on_each_member's_sign": {"agree": 4, "disagree": 0}, "on_each_pair's_order": {"agree": 5, "disagree": 0, "too_close_to_tell": 1}, "mean_difference": 12.1, "mean_absolute_difference_as_percent_of_the_mean_size": 13.6, "mean_absolute_difference_in_changes_between_members_as_percent_of_their_mean_size": 28.4}}}]}